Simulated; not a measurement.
{"reaction": "WO2Cl2 + N2H4 → WO2(NH2NH)Cl + HCl", "what": "Protolysis in the gas: the NH2NH of N2H4 takes the place of Cl on W, and that leaves with its H.", "about": "One reaction of two uncharged molecules in the gas. The first is a precursor for atomic layer or chemical vapour deposition, a fragment of one or the product of its earlier exchanges, and the other a co-reactant, etchant, by-product or radical that it may meet. Such reactions run where doses overlap, and are only analogues of those on a surface. The reaction was listed by rule, so the same pair may react faster in another way, and its molecules may never have been made. Each is taken as a monomer, though some, such as BH3 and many of Al's, dimerise. Formulas show which atoms are joined, and no multiple bonds.", "method": {"program": "PySCF 2.15.1, in Gaussian basis sets with density fitting. Elements beyond Kr have scalar-relativistic core potentials, and lighter ones no relativity.", "search": "The learned potential OrbMol-v2 searched each molecule's shapes, conformers and spins. It sought the path from random guesses with the bonds half made, and by drawing the free molecules together, and followed each saddle down on both sides. Isomers of one complex are taken to interconvert freely.", "structures": "The lowest few forms of each molecule and the lowest path's saddles were relaxed in ωB97X-D3(BJ), in def2-TZVP with def2-SVP on C and H. So were that path's intermediates, and the reactants' complex and the deepest one where the potential binds them by over 34 kJ/mol, in one whole spin. That functional also gave the harmonic vibrations (by finite differences), the dipoles, the Mayer bond orders and the Hirshfeld charges, whose free atoms are spherical, spin-restricted Hartree–Fock ones.", "energies": "Single points on those structures in def2-TZVPD, with no counterpoise correction. ωB97M-V is the main method, and each molecule has the spin that is lowest in it. Open shells are unrestricted, and so is a singlet saddle, pair's complex or molecule with a partly filled d shell, where ωB97X-D3(BJ) finds that lower. Those states were tested for stability only in that functional, from which the others start. The d⁰ molecules of Cr, Ru and Os were tested too, unless a doubt says otherwise, but are taken as open shells only where all four functionals prefer that by 8 kJ/mol or more, since exact exchange favours it. Other singlet molecules are restricted and untested. r²SCAN has no exact exchange, and usually puts barriers too low. Spin–orbit coupling is left out, but for the levels of free O, OH and halogen atoms, which are from separate first-order PBE0 runs in our DFT code.", "CCSD(T)": "On restricted Hartree–Fock orbitals with a frozen core, in def2-TZVPP, plus MP2's change on going to def2-QZVPP. It isn't extrapolated to a complete basis. Transition metals' outer s and p shells, and the d shells of Ga to Br and In to I, are correlated in these valence bases with no counterpoise correction, which overbinds their saddles and complexes (by up to 26 kJ/mol, or 39%, in a few tests in MP2).", "thermal_terms": "Ideal gases at 1 bar, of rigid rotors with unscaled harmonic vibrations, each in one conformer. The entropy of modes under about 100 cm⁻¹ is damped by Grimme's formula. All the methods share these terms.", "rates": "Transition-state theory from the free reactants over each saddle, with Eckart's tunnelling. That is in series with their meeting, as hard spheres 5 Å across, and with the products' parting, by detailed balance with such a meeting (or for a single product, with its falling apart at kT/h). They're forward rates, in the limit of high pressure, with any complex in a steady state. An error of 10 kJ/mol changes one eightfold at 300 °C. The shared entropies' error can be tenfold too, and isn't in the spread."}, "known_errors": ["Against measurements on small molecules, ωB97M-V missed three of our five marks. Its reaction enthalpies are off by 7 kJ/mol on average (8%) in 27 cases with no transition metal, which passed, and by 20 (24%) in 14 with one, which missed. Its 16 rates of abstraction are off threefold on average, which passed. Its 12 other rates are off twentyfold, and their changes between like cases by 106%, which missed. The worst are its only two of transition metals: Ti(NMe2)4 with NH3 is ten million times too slow, for no known reason, and Fe(CO)4 with H2, which changes spin, 20,000 times too fast. Its 20 activation energies are off by 7 kJ/mol (42%), which missed. In that order CCSD(T), which lacks that Ti case, is off by 6%, 16%, elevenfold, eightfold and 21%. Four more cases have no calculated rate. Nearly all the rates are of silanes and germanes, and none is of Mo, W, Ru, Rh or Ir, nor of an exchange between centres, a silylation, an addition to an oxo or a transfer of O.", "In 47 random cases with a rate, most of them small, a separate search from other random starts gave one over ten times higher in 1 (2%), by 300,000 times, and over ten times lower in 2.", "DFT refines only the potential's lowest saddle for a stage, unless that fails. "], "molecules": {"WO2Cl2": {"spin": "singlet", "reacting_bonds": ["W–Cl 2.25 Å, order 1.09"], "charges_e": ["W +0.78"], "dipole_D": 1.84, "symmetry_number": 2}, "N2H4": {"spin": "singlet", "reacting_bonds": ["H–N 1.02 Å, order 0.99"], "dipole_D": 2.04, "symmetry_number": 2}, "WO2(NH2NH)Cl": {"spin": "singlet", "reacting_bonds": ["W–N 1.94 Å, order 1.01; summed over that group's 2 donor atoms, 1.28"], "charges_e": ["W +0.74"], "dipole_D": 6.42, "symmetry_number": 1}, "HCl": {"spin": "singlet", "reacting_bonds": ["H–Cl 1.28 Å, order 0.99"], "dipole_D": 1.26, "symmetry_number": 1}}, "reaction_enthalpy_at_298_K_kJ_mol": {"ωB97M-V": 5.6, "PW6B95-D3(BJ)": 8.9, "PBE0-D3(BJ)": 8.9, "r²SCAN-D4": 9.6, "CCSD(T)": 6.0, "range": "4.0 kJ/mol, of values near zero", "signs": "agree"}, "of_which_zero_point_kJ_mol": -11.3, "reaction_entropy_at_298_K_J_mol_K": -16.7, "ωB97M-V_reaction_free_energy_at_1_bar_kJ_mol": {"100 °C": 11.8, "200 °C": 13.1, "300 °C": 14.3, "400 °C": 15.2}, "paths": [{"whole_spin": "singlet", "tries": 208, "path": "The lowest found. A lower one may exist.", "stages": [{"saddle_between": "the reactants' complex and the products' complex, by descents in DFT", "imaginary_mode_cm-1": "559i", "enthalpy_over_the_free_reactants_at_298_K_kJ_mol": {"ωB97M-V": 9.6, "PW6B95-D3(BJ)": 12.4, "PBE0-D3(BJ)": 4.0, "r²SCAN-D4": -0.8, "CCSD(T)": 7.8, "range": "13.2 kJ/mol, of values near zero", "signs": "too near zero to tell"}, "of_which_zero_point_kJ_mol": -8.1, "entropy_at_298_K_J_mol_K": -171.8, "parting": ["W–Cl 2.98 Å, order 0.24", "H–N 1.43 Å, order 0.26"], "forming": ["W–N 2.06 Å, order 0.74; summed over that group's 2 donor atoms, 1.08", "H–Cl 1.44 Å, order 0.68"], "charge_on_the_first_reactants_atoms_e": -0.29, "structure_Å": "W 0.00 0.00 0.00; Cl 0.99 2.04 0.34; Cl -2.54 1.57 -0.03; O 1.19 -1.14 0.40; O -0.30 -0.18 -1.66; N -1.63 -0.82 0.96; H -1.82 -1.79 1.17; H -2.47 0.21 0.42; N -1.02 -0.09 2.04; H -0.57 -0.67 2.73; H -1.65 0.60 2.44"}], "lowest_complexes_found": [{"what": "the reactants' complex", "enthalpy_over_the_free_reactants_at_298_K_kJ_mol": {"ωB97M-V": -97.0, "PW6B95-D3(BJ)": -92.8, "PBE0-D3(BJ)": -97.4, "r²SCAN-D4": -100.7, "range": "7.9 kJ/mol, 8% of their mean size", "signs": "agree"}, "entropy_at_298_K_J_mol_K": -167.9, "parting": ["W–Cl 2.35 Å, order 0.92", "H–N 1.02 Å, order 0.95"], "forming": ["W–N 2.25 Å, order 0.49; summed over that group's 2 donor atoms, 0.53", "H–Cl 2.83 Å, order 0.00"], "charge_on_the_first_reactants_atoms_e": -0.32}]}], "rates": {"°C": [100, 200, 300, 400], "log10_rate_constant_cm3_per_molecule_and_s": {"ωB97M-V": [-16.7, -16.2, -15.9, -15.7], "PW6B95-D3(BJ)": [-17.1, -16.6, -16.2, -15.9], "PBE0-D3(BJ)": [-16.1, -15.8, -15.5, -15.3], "r²SCAN-D4": [-15.3, -15.2, -15.0, -14.9], "CCSD(T)": [-16.4, -16.0, -15.8, -15.5], "range": [1.8, 1.4, 1.2, 1.0]}, "ωB97M-V_log10_chance_per_collision": [-7.3, -6.9, -6.6, -6.4], "ωB97M-V_limited_at_300_°C_by": "a saddle", "ωB97M-V_tunnelling_factor_at_the_highest_saddle": [1.3, 1.2, 1.1, 1.1]}, "run_times": ["search over shapes, conformers and spins, with the learned potential OrbMol-v2, 4 runs (2 to 9 atoms): 10 to 23 s each on 4 vCPUs (AMD EPYC, Intel Xeon).", "ωB97X-D3(BJ) relaxations and vibrations, and single points in four functionals, in PySCF, 2 runs (5 to 9 atoms): 180 to 727 s each on 8 vCPUs (AMD EPYC).", "ωB97X-D3(BJ) relaxations and vibrations, and single points in four functionals, in PySCF, 2 runs (2 to 6 atoms): 8 to 35 s each on 4 vCPUs (AMD EPYC).", "search for a reaction's path, with the learned potential OrbMol-v2, 2 runs (11 atoms): 270 to 380 s each on 16 vCPUs (AMD EPYC).", "ωB97X-D3(BJ) saddle search and vibrations, and single points in four functionals, in PySCF (11 atoms): 1,631 s on 8 vCPUs (AMD EPYC).", "ωB97X-D3(BJ) relaxation of a complex, its vibrations, and single points in four functionals, in PySCF (11 atoms): 662 s on 8 vCPUs (AMD EPYC).", "CCSD(T) in a triple-zeta basis, and MP2 in that and a quadruple-zeta one, in PySCF, 2 runs (9 to 11 atoms): 755 to 1,846 s each on 16 vCPUs (AMD EPYC).", "CCSD(T) in a triple-zeta basis, and MP2 in that and a quadruple-zeta one, in PySCF (5 atoms): 248 s on 8 vCPUs (AMD EPYC).", "CCSD(T) in a triple-zeta basis, and MP2 in that and a quadruple-zeta one, in PySCF, 2 runs (2 to 6 atoms): 4 to 22 s each on 4 vCPUs (AMD EPYC)."]}